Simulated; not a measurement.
{"series": "Whole layers of Co", "what_changes": "the substrate", "about": "These values are gathered from the members' own records, and the series may have further members that aren't given here. A pair of members is compared in the methods that have both. The methods disagree on it if two put it in opposite orders, each by more than any stated margin, and it's otherwise too close to tell if one is within that margin. Signs are counted likewise. A percentage is null where the mean size is within the margin. Agreement between methods doesn't show that they're right.", "quantities": [{"quantity": "layer 1's energy per atom over the bulk metal, in eV", "methods_and_checks": ["Slab DFT in our DFT code, on pseudomorphic layers in the face's smallest cell, whose stacking r²SCAN+rVV10 chose and each method relaxed (VASP's values are single points). A negative first layer wets. This method missed our own mark against measurements. In r²SCAN+rVV10 the first layer's sign gave the observed growth in 29 of 35 pairs, and wrongly said 'wets' in 1 and 'does not wet' in 5, while guessing that metals alone are wetted gets 29. Most of the latter misses are cobalt's. Real growth needn't be in equilibrium, and no nitride or carbide was among those pairs. On twelve of their own faces, metals' layers, which should be zero, were within 0.04 eV of it (about 1% of their cohesive energies). The smallest cell can hold a layer that isn't stable. "], "members": [{"member": "Ag(100)", "r²SCAN+rVV10": 1.26, "PBEsol": 1.72, "rev-vdW-DF2": 1.65, "RPBE": 1.54}, {"member": "Ag(110)", "note": "Its own record lists doubts.", "r²SCAN+rVV10": 1.29, "PBEsol": 1.81, "rev-vdW-DF2": 1.73, "RPBE": 1.62}, {"member": "Ag(111)", "r²SCAN+rVV10": 1.21, "PBEsol": 1.58, "rev-vdW-DF2": 1.52, "RPBE": 1.48}, {"member": "Al(100)", "note": "Its own record lists doubts.", "r²SCAN+rVV10": 0.47, "PBEsol": 0.57, "rev-vdW-DF2": 0.54, "RPBE": 0.42}, {"member": "Al(110)", "note": "A stack of 1 under which the substrate had torn or sheared, by over 0.8 Å, was 0.61 eV lower in r²SCAN+rVV10, and was set aside. Its own record lists doubts.", "r²SCAN+rVV10": 0.34, "PBEsol": 0.05, "rev-vdW-DF2": 0.0, "RPBE": -0.04}, {"member": "Al(111)", "r²SCAN+rVV10": 0.67, "PBEsol": 0.71, "rev-vdW-DF2": 0.66, "RPBE": 0.51}, {"member": "Au(100)", "r²SCAN+rVV10": 0.93, "PBEsol": 1.4, "rev-vdW-DF2": 1.34, "RPBE": 1.23}, {"member": "Au(110)", "note": "A stack of 1 under which the substrate had torn or sheared, by over 0.8 Å, was 0.09 eV lower in r²SCAN+rVV10, and was set aside. Its own record lists doubts.", "r²SCAN+rVV10": 0.73, "PBEsol": 1.27}, {"member": "Au(111)", "r²SCAN+rVV10": 1.07, "PBEsol": 1.45, "rev-vdW-DF2": 1.38, "RPBE": 1.32}, {"member": "Cu(100)", "r²SCAN+rVV10": 0.5, "PBEsol": 0.73, "rev-vdW-DF2": 0.73, "RPBE": 0.68}, {"member": "Cu(110)", "r²SCAN+rVV10": 0.68, "PBEsol": 0.98, "rev-vdW-DF2": 0.97, "RPBE": 0.91}, {"member": "Cu(111)", "r²SCAN+rVV10": 0.45, "PBEsol": 0.56, "rev-vdW-DF2": 0.57, "RPBE": 0.53}, {"member": "Fe(100)", "note": "Its own record lists doubts.", "r²SCAN+rVV10": -0.05, "PBEsol": -0.1, "rev-vdW-DF2": -0.09, "RPBE": -0.06}, {"member": "Fe(110)", "note": "Its own record lists doubts.", "r²SCAN+rVV10": -0.26, "PBEsol": -0.07, "rev-vdW-DF2": -0.08, "RPBE": -0.13}, {"member": "Ir(100)", "r²SCAN+rVV10": -0.29, "PBEsol": -0.04, "rev-vdW-DF2": -0.06, "RPBE": -0.1}, {"member": "Ir(110)", "note": "Its own record lists doubts.", "r²SCAN+rVV10": -0.54, "PBEsol": -0.28, "rev-vdW-DF2": -0.28, "RPBE": -0.3}, {"member": "Ir(111)", "r²SCAN+rVV10": 0.06, "PBEsol": 0.22, "rev-vdW-DF2": 0.18, "RPBE": 0.13}, {"member": "Mo(100)", "note": "Its own record lists doubts.", "r²SCAN+rVV10": -0.31, "PBEsol": -0.3, "rev-vdW-DF2": -0.3, "RPBE": -0.25}, {"member": "Mo(110)", "note": "Its own record lists doubts.", "r²SCAN+rVV10": 0.0, "PBEsol": 0.13, "rev-vdW-DF2": 0.08, "RPBE": 0.02}, {"member": "Nb(110)", "r²SCAN+rVV10": 0.24, "PBEsol": 0.31, "rev-vdW-DF2": 0.23, "RPBE": 0.14}, {"member": "Ni(100)", "note": "Its own record lists doubts.", "r²SCAN+rVV10": 0.02, "PBEsol": 0.15, "rev-vdW-DF2": 0.15, "RPBE": 0.13}, {"member": "Ni(110)", "note": "Its own record lists doubts.", "r²SCAN+rVV10": 0.0, "PBEsol": 0.12, "rev-vdW-DF2": 0.12, "RPBE": 0.1}, {"member": "Ni(111)", "note": "Its own record lists doubts.", "r²SCAN+rVV10": 0.1, "PBEsol": 0.11, "rev-vdW-DF2": 0.11, "RPBE": 0.1}, {"member": "Os(0001)", "r²SCAN+rVV10": -0.07, "PBEsol": 0.03, "rev-vdW-DF2": 0.0, "RPBE": -0.05}, {"member": "Pd(100)", "note": "Its own record lists doubts.", "r²SCAN+rVV10": 0.29, "PBEsol": 0.58, "rev-vdW-DF2": 0.54, "RPBE": 0.51}, {"member": "Pd(110)", "note": "Its own record lists doubts.", "r²SCAN+rVV10": 0.05, "PBEsol": 0.39, "rev-vdW-DF2": 0.35, "RPBE": 0.35}, {"member": "Pd(111)", "note": "Its own record lists doubts.", "r²SCAN+rVV10": 0.43, "PBEsol": 0.59, "rev-vdW-DF2": 0.56, "RPBE": 0.56}, {"member": "Pt(100)", "note": "Its own record lists doubts.", "r²SCAN+rVV10": -0.05, "PBEsol": 0.29, "rev-vdW-DF2": 0.25, "RPBE": 0.19}, {"member": "Pt(110)", "note": "Its own record lists doubts.", "r²SCAN+rVV10": -0.45, "PBEsol": -0.02, "rev-vdW-DF2": -0.04, "RPBE": -0.09}, {"member": "Pt(111)", "note": "Its own record lists doubts.", "r²SCAN+rVV10": 0.25, "PBEsol": 0.47, "rev-vdW-DF2": 0.42, "RPBE": 0.37}, {"member": "Re(0001)", "r²SCAN+rVV10": 0.08, "PBEsol": 0.1, "rev-vdW-DF2": 0.07, "RPBE": 0.04}, {"member": "Rh(100)", "r²SCAN+rVV10": -0.09, "PBEsol": 0.21, "rev-vdW-DF2": 0.18, "RPBE": 0.13}, {"member": "Rh(110)", "note": "Its own record lists doubts.", "r²SCAN+rVV10": -0.16, "PBEsol": 0.05, "rev-vdW-DF2": 0.02, "RPBE": 0.01}, {"member": "Rh(111)", "note": "Its own record lists doubts.", "r²SCAN+rVV10": 0.12, "PBEsol": 0.28, "rev-vdW-DF2": 0.23, "RPBE": 0.2}, {"member": "Ru(0001)", "r²SCAN+rVV10": 0.04, "PBEsol": 0.12, "rev-vdW-DF2": 0.09, "RPBE": 0.06}, {"member": "Ta(110)", "r²SCAN+rVV10": 0.03, "PBEsol": 0.11, "rev-vdW-DF2": 0.05, "RPBE": -0.05}, {"member": "Ti(0001)", "note": "Its own record lists doubts.", "r²SCAN+rVV10": 0.15, "PBEsol": 0.12, "rev-vdW-DF2": 0.04, "RPBE": 0.01}, {"member": "TiN(111), with a full layer of O in the places of the next N", "r²SCAN+rVV10": 1.88, "PBEsol": 2.39, "rev-vdW-DF2": 2.11, "RPBE": 1.99}, {"member": "V(100)", "note": "Its own record lists doubts.", "r²SCAN+rVV10": -0.19, "PBEsol": -0.31, "rev-vdW-DF2": -0.35, "RPBE": -0.29}, {"member": "V(110)", "note": "Its own record lists doubts.", "r²SCAN+rVV10": -0.24, "PBEsol": -0.17, "rev-vdW-DF2": -0.21, "RPBE": -0.25}, {"member": "Zn(0001)", "r²SCAN+rVV10": 0.89, "PBEsol": 0.96, "rev-vdW-DF2": 0.96, "RPBE": 0.9}, {"member": "bare MgO(100)", "r²SCAN+rVV10": 2.25, "PBEsol": 2.72, "rev-vdW-DF2": 2.5}, {"member": "bare TaC(100)", "r²SCAN+rVV10": 1.12, "PBEsol": 1.1, "rev-vdW-DF2": 1.02, "RPBE": 0.99}, {"member": "bare TiC(100)", "r²SCAN+rVV10": 1.18, "PBEsol": 1.3, "rev-vdW-DF2": 1.19, "RPBE": 1.17}, {"member": "bare TiN(100)", "note": "Its own record lists doubts.", "r²SCAN+rVV10": 1.36, "PBEsol": 1.56, "rev-vdW-DF2": 1.43, "RPBE": 1.42}, {"member": "bare TiN(111), ending in Ti", "note": "Its own record lists doubts.", "r²SCAN+rVV10": 0.16, "PBEsol": 0.32, "rev-vdW-DF2": 0.15, "RPBE": 0.07}, {"member": "bare WC(0001), ending in W", "r²SCAN+rVV10": 0.03, "PBEsol": 0.1, "rev-vdW-DF2": 0.02, "RPBE": -0.01}, {"member": "bare cubic TaN(100)", "note": "Its own record lists doubts.", "r²SCAN+rVV10": 0.61, "PBEsol": 1.0, "rev-vdW-DF2": 0.84, "RPBE": 0.74}, {"member": "bare θ-TaN(0001), ending in Ta", "note": "Its own record lists doubts.", "r²SCAN+rVV10": -0.13, "PBEsol": -0.01, "rev-vdW-DF2": -0.09, "RPBE": -0.15}, {"member": "graphene", "r²SCAN+rVV10": 1.57, "PBEsol": 1.74, "rev-vdW-DF2": 1.56}, {"member": "monolayer h-BN", "r²SCAN+rVV10": 1.59, "PBEsol": 1.81, "rev-vdW-DF2": 1.63}], "agreement": {"margin": 0.04, "PBEsol against r²SCAN+rVV10": {"on_each_member's_sign": {"agree": 38, "disagree": 3, "too_close_to_tell": 10}, "on_each_pair's_order": {"agree": 1106, "disagree": 66, "too_close_to_tell": 103}, "mean_difference": 0.189, "mean_absolute_difference_as_percent_of_the_mean_size": 39.6, "mean_absolute_difference_in_changes_between_members_as_percent_of_their_mean_size": 27.9}, "rev-vdW-DF2 against r²SCAN+rVV10": {"on_each_member's_sign": {"agree": 37, "disagree": 2, "too_close_to_tell": 11}, "on_each_pair's_order": {"agree": 1050, "disagree": 71, "too_close_to_tell": 104}, "mean_difference": 0.123, "mean_absolute_difference_as_percent_of_the_mean_size": 29.6, "mean_absolute_difference_in_changes_between_members_as_percent_of_their_mean_size": 25.2}, "RPBE against r²SCAN+rVV10": {"on_each_member's_sign": {"agree": 35, "disagree": 2, "too_close_to_tell": 10}, "on_each_pair's_order": {"agree": 903, "disagree": 73, "too_close_to_tell": 105}, "mean_difference": 0.0781, "mean_absolute_difference_as_percent_of_the_mean_size": 30.7, "mean_absolute_difference_in_changes_between_members_as_percent_of_their_mean_size": 28.5}}}, {"quantity": "layer 2's energy per atom over the bulk metal, in eV", "methods_and_checks": ["Slab DFT in our DFT code, on pseudomorphic layers in the face's smallest cell, whose stacking r²SCAN+rVV10 chose and each method relaxed (VASP's values are single points). A negative first layer wets. This method missed our own mark against measurements. In r²SCAN+rVV10 the first layer's sign gave the observed growth in 29 of 35 pairs, and wrongly said 'wets' in 1 and 'does not wet' in 5, while guessing that metals alone are wetted gets 29. Most of the latter misses are cobalt's. Real growth needn't be in equilibrium, and no nitride or carbide was among those pairs. On twelve of their own faces, metals' layers, which should be zero, were within 0.04 eV of it (about 1% of their cohesive energies). The smallest cell can hold a layer that isn't stable. "], "members": [{"member": "Ag(100)", "r²SCAN+rVV10": -0.13, "PBEsol": -0.34, "rev-vdW-DF2": -0.32, "RPBE": -0.26}, {"member": "Ag(110)", "note": "In r²SCAN+rVV10's stack of 2, the two layers differ in height by only 0.52 Å, and so are really one denser, buckled layer. The misfit strain of the open face doesn't describe it, and an energy that uses this stack includes that change of structure. Its own record lists doubts.", "r²SCAN+rVV10": 0.65, "PBEsol": 0.55, "rev-vdW-DF2": 0.54, "RPBE": 0.6}, {"member": "Ag(111)", "r²SCAN+rVV10": 0.22, "PBEsol": 0.12, "rev-vdW-DF2": 0.11, "RPBE": 0.08}, {"member": "Al(100)", "note": "Its own record lists doubts.", "r²SCAN+rVV10": 0.02, "PBEsol": 0.07, "rev-vdW-DF2": 0.07, "RPBE": -0.02}, {"member": "Al(110)", "note": "A stack of 1 under which the substrate had torn or sheared, by over 0.8 Å, was 0.61 eV lower in r²SCAN+rVV10, and was set aside. Its own record lists doubts.", "r²SCAN+rVV10": 0.54, "PBEsol": 1.04, "rev-vdW-DF2": 1.0, "RPBE": 0.77}, {"member": "Al(111)", "r²SCAN+rVV10": 0.18, "PBEsol": 0.34, "rev-vdW-DF2": 0.3, "RPBE": 0.21}, {"member": "Au(100)", "r²SCAN+rVV10": -0.05, "PBEsol": -0.19, "rev-vdW-DF2": -0.19, "RPBE": -0.15}, {"member": "Au(110)", "note": "In r²SCAN+rVV10's stack of 2, the two layers differ in height by only 0.53 Å, and so are really one denser, buckled layer. The misfit strain of the open face doesn't describe it, and an energy that uses this stack includes that change of structure. A stack of 1 under which the substrate had torn or sheared, by over 0.8 Å, was 0.09 eV lower in r²SCAN+rVV10, and was set aside. Its own record lists doubts.", "r²SCAN+rVV10": 0.9, "PBEsol": 0.87}, {"member": "Au(111)", "r²SCAN+rVV10": 0.18, "PBEsol": 0.13, "rev-vdW-DF2": 0.1, "RPBE": 0.06}, {"member": "Cu(100)", "r²SCAN+rVV10": -0.1, "PBEsol": -0.09, "rev-vdW-DF2": -0.09, "RPBE": -0.12}, {"member": "Cu(110)", "r²SCAN+rVV10": 0.01, "PBEsol": -0.15, "rev-vdW-DF2": -0.12, "RPBE": -0.11}, {"member": "Cu(111)", "r²SCAN+rVV10": -0.1, "PBEsol": -0.15, "rev-vdW-DF2": -0.14, "RPBE": -0.13}, {"member": "Fe(100)", "note": "Its own record lists doubts.", "r²SCAN+rVV10": -0.1, "PBEsol": 0.13, "rev-vdW-DF2": 0.11, "RPBE": 0.04}, {"member": "Fe(110)", "note": "Its own record lists doubts.", "r²SCAN+rVV10": 0.02, "PBEsol": 0.1, "rev-vdW-DF2": 0.1, "RPBE": 0.1}, {"member": "Ir(100)", "r²SCAN+rVV10": 0.09, "PBEsol": 0.11, "rev-vdW-DF2": 0.08, "RPBE": 0.06}, {"member": "Ir(110)", "note": "Its own record lists doubts.", "r²SCAN+rVV10": 0.33, "PBEsol": 0.37, "rev-vdW-DF2": 0.32, "RPBE": 0.28}, {"member": "Ir(111)", "r²SCAN+rVV10": 0.01, "PBEsol": 0.06, "rev-vdW-DF2": 0.03, "RPBE": 0.0}, {"member": "Mo(100)", "note": "Its own record lists doubts.", "r²SCAN+rVV10": 0.05, "PBEsol": 0.34, "rev-vdW-DF2": 0.28, "RPBE": 0.13}, {"member": "Mo(110)", "note": "Its own record lists doubts.", "r²SCAN+rVV10": 0.2, "PBEsol": 0.34, "rev-vdW-DF2": 0.3, "RPBE": 0.24}, {"member": "Nb(110)", "r²SCAN+rVV10": 0.34, "PBEsol": 0.56, "rev-vdW-DF2": 0.5, "RPBE": 0.44}, {"member": "Ni(100)", "note": "Its own record lists doubts.", "r²SCAN+rVV10": -0.11, "PBEsol": -0.01, "rev-vdW-DF2": -0.01, "RPBE": -0.03}, {"member": "Ni(110)", "note": "Its own record lists doubts.", "r²SCAN+rVV10": 0.08, "PBEsol": 0.01, "rev-vdW-DF2": 0.02, "RPBE": 0.03}, {"member": "Ni(111)", "note": "Its own record lists doubts.", "r²SCAN+rVV10": -0.11, "PBEsol": -0.07, "rev-vdW-DF2": -0.07, "RPBE": -0.08}, {"member": "Os(0001)", "r²SCAN+rVV10": 0.14, "PBEsol": 0.19, "rev-vdW-DF2": 0.15, "RPBE": 0.12}, {"member": "Pd(100)", "note": "Its own record lists doubts.", "r²SCAN+rVV10": 0.0, "PBEsol": -0.04, "rev-vdW-DF2": -0.04, "RPBE": -0.04}, {"member": "Pd(110)", "note": "Its own record lists doubts.", "r²SCAN+rVV10": 0.63, "PBEsol": 0.63, "rev-vdW-DF2": 0.58, "RPBE": 0.57}, {"member": "Pd(111)", "note": "Its own record lists doubts.", "r²SCAN+rVV10": 0.06, "PBEsol": 0.09, "rev-vdW-DF2": 0.07, "RPBE": 0.05}, {"member": "Pt(100)", "note": "Its own record lists doubts.", "r²SCAN+rVV10": 0.04, "PBEsol": 0.07, "rev-vdW-DF2": 0.05, "RPBE": 0.05}, {"member": "Pt(110)", "note": "Its own record lists doubts.", "r²SCAN+rVV10": 0.77, "PBEsol": 0.77, "rev-vdW-DF2": 0.72, "RPBE": 0.68}, {"member": "Pt(111)", "note": "Its own record lists doubts.", "r²SCAN+rVV10": 0.07, "PBEsol": 0.12, "rev-vdW-DF2": 0.1, "RPBE": 0.06}, {"member": "Re(0001)", "r²SCAN+rVV10": 0.14, "PBEsol": 0.33, "rev-vdW-DF2": 0.27, "RPBE": 0.2}, {"member": "Rh(100)", "r²SCAN+rVV10": 0.09, "PBEsol": 0.04, "rev-vdW-DF2": 0.03, "RPBE": 0.04}, {"member": "Rh(110)", "note": "Its own record lists doubts.", "r²SCAN+rVV10": 0.28, "PBEsol": 0.35, "rev-vdW-DF2": 0.31, "RPBE": 0.28}, {"member": "Rh(111)", "note": "Its own record lists doubts.", "r²SCAN+rVV10": 0.02, "PBEsol": 0.06, "rev-vdW-DF2": 0.04, "RPBE": 0.03}, {"member": "Ru(0001)", "r²SCAN+rVV10": 0.11, "PBEsol": 0.14, "rev-vdW-DF2": 0.12, "RPBE": 0.09}, {"member": "Ta(110)", "r²SCAN+rVV10": 0.34, "PBEsol": 0.61, "rev-vdW-DF2": 0.55, "RPBE": 0.48}, {"member": "Ti(0001)", "note": "Its own record lists doubts.", "r²SCAN+rVV10": 0.58, "PBEsol": 0.8, "rev-vdW-DF2": 0.73, "RPBE": 0.66}, {"member": "TiN(111), with a full layer of O in the places of the next N", "r²SCAN+rVV10": 0.06, "PBEsol": -0.06, "rev-vdW-DF2": -0.06, "RPBE": -0.09}, {"member": "V(100)", "note": "Its own record lists doubts.", "r²SCAN+rVV10": 0.03, "PBEsol": 0.33, "rev-vdW-DF2": 0.3, "RPBE": 0.17}, {"member": "V(110)", "note": "Its own record lists doubts.", "r²SCAN+rVV10": 0.09, "PBEsol": 0.28, "rev-vdW-DF2": 0.25, "RPBE": 0.21}, {"member": "Zn(0001)", "r²SCAN+rVV10": -0.08, "PBEsol": -0.1, "rev-vdW-DF2": -0.08, "RPBE": -0.08}, {"member": "bare MgO(100)", "r²SCAN+rVV10": -0.53, "PBEsol": -0.59, "rev-vdW-DF2": -0.53}, {"member": "bare TaC(100)", "r²SCAN+rVV10": -0.33, "PBEsol": -0.03, "rev-vdW-DF2": -0.1, "RPBE": -0.13}, {"member": "bare TiC(100)", "r²SCAN+rVV10": -0.5, "PBEsol": -0.36, "rev-vdW-DF2": -0.4, "RPBE": -0.48}, {"member": "bare TiN(100)", "note": "Its own record lists doubts.", "r²SCAN+rVV10": -0.43, "PBEsol": -0.25, "rev-vdW-DF2": -0.28, "RPBE": -0.33}, {"member": "bare TiN(111), ending in Ti", "note": "Its own record lists doubts.", "r²SCAN+rVV10": 0.51, "PBEsol": 0.7, "rev-vdW-DF2": 0.65, "RPBE": 0.52}, {"member": "bare WC(0001), ending in W", "r²SCAN+rVV10": 0.23, "PBEsol": 0.54, "rev-vdW-DF2": 0.44, "RPBE": 0.3}, {"member": "bare cubic TaN(100)", "note": "Its own record lists doubts.", "r²SCAN+rVV10": -0.24, "PBEsol": 0.0, "rev-vdW-DF2": -0.02, "RPBE": -0.12}, {"member": "bare θ-TaN(0001), ending in Ta", "note": "Its own record lists doubts.", "r²SCAN+rVV10": 0.36, "PBEsol": 0.65, "rev-vdW-DF2": 0.55, "RPBE": 0.41}, {"member": "graphene", "r²SCAN+rVV10": -0.08, "PBEsol": -0.29, "rev-vdW-DF2": -0.14}, {"member": "monolayer h-BN", "r²SCAN+rVV10": -0.21, "PBEsol": -0.46, "rev-vdW-DF2": -0.29}], "agreement": {"margin": 0.04, "PBEsol against r²SCAN+rVV10": {"on_each_member's_sign": {"agree": 36, "disagree": 2, "too_close_to_tell": 13}, "on_each_pair's_order": {"agree": 994, "disagree": 73, "too_close_to_tell": 208}, "mean_difference": 0.0665, "mean_absolute_difference_as_percent_of_the_mean_size": 58.5, "mean_absolute_difference_in_changes_between_members_as_percent_of_their_mean_size": 54.8}, "rev-vdW-DF2 against r²SCAN+rVV10": {"on_each_member's_sign": {"agree": 36, "disagree": 2, "too_close_to_tell": 12}, "on_each_pair's_order": {"agree": 946, "disagree": 56, "too_close_to_tell": 223}, "mean_difference": 0.0504, "mean_absolute_difference_as_percent_of_the_mean_size": 49.2, "mean_absolute_difference_in_changes_between_members_as_percent_of_their_mean_size": 47.2}, "RPBE against r²SCAN+rVV10": {"on_each_member's_sign": {"agree": 34, "disagree": 1, "too_close_to_tell": 12}, "on_each_pair's_order": {"agree": 835, "disagree": 33, "too_close_to_tell": 213}, "mean_difference": 0.0128, "mean_absolute_difference_as_percent_of_the_mean_size": 33.6, "mean_absolute_difference_in_changes_between_members_as_percent_of_their_mean_size": 34.4}}}, {"quantity": "the first layer buried under the substrate's top one, over lying on it, in eV per atom", "methods_and_checks": ["Slab DFT in our DFT code, on pseudomorphic layers in the face's smallest cell, whose stacking r²SCAN+rVV10 chose and each method relaxed (VASP's values are single points). A negative first layer wets. This method missed our own mark against measurements. In r²SCAN+rVV10 the first layer's sign gave the observed growth in 29 of 35 pairs, and wrongly said 'wets' in 1 and 'does not wet' in 5, while guessing that metals alone are wetted gets 29. Most of the latter misses are cobalt's. Real growth needn't be in equilibrium, and no nitride or carbide was among those pairs. On twelve of their own faces, metals' layers, which should be zero, were within 0.04 eV of it (about 1% of their cohesive energies). The smallest cell can hold a layer that isn't stable. "], "members": [{"member": "Ag(100)", "r²SCAN+rVV10": -0.39, "PBEsol": -0.62, "rev-vdW-DF2": -0.56, "RPBE": -0.5}, {"member": "Ag(110)", "note": "Its own record lists doubts.", "r²SCAN+rVV10": -0.15, "PBEsol": -0.25, "rev-vdW-DF2": -0.22, "RPBE": -0.21}, {"member": "Ag(111)", "r²SCAN+rVV10": -0.35, "PBEsol": -0.45, "rev-vdW-DF2": -0.41, "RPBE": -0.43}, {"member": "Al(100)", "note": "Its own record lists doubts.", "r²SCAN+rVV10": -1.39, "PBEsol": -1.61, "rev-vdW-DF2": -1.53, "RPBE": -1.36}, {"member": "Al(110)", "note": "A stack of 1 under which the substrate had torn or sheared, by over 0.8 Å, was 0.61 eV lower in r²SCAN+rVV10, and was set aside. Its own record lists doubts.", "r²SCAN+rVV10": -0.84, "PBEsol": -0.8, "rev-vdW-DF2": -0.8, "RPBE": -0.64}, {"member": "Al(111)", "r²SCAN+rVV10": -0.97, "PBEsol": -1.17, "rev-vdW-DF2": -1.12, "RPBE": -0.94}, {"member": "Au(100)", "r²SCAN+rVV10": -0.68, "PBEsol": -0.85, "rev-vdW-DF2": -0.81, "RPBE": -0.78}, {"member": "Au(110)", "note": "A stack of 1 under which the substrate had torn or sheared, by over 0.8 Å, was 0.09 eV lower in r²SCAN+rVV10, and was set aside. Its own record lists doubts.", "r²SCAN+rVV10": -0.1, "PBEsol": -0.11}, {"member": "Au(111)", "r²SCAN+rVV10": -0.61, "PBEsol": -0.7, "rev-vdW-DF2": -0.66, "RPBE": -0.68}, {"member": "Cu(100)", "r²SCAN+rVV10": -0.15, "PBEsol": -0.32, "rev-vdW-DF2": -0.31, "RPBE": -0.3}, {"member": "Cu(110)", "r²SCAN+rVV10": -0.19, "PBEsol": -0.38, "rev-vdW-DF2": -0.36, "RPBE": -0.33}, {"member": "Cu(111)", "r²SCAN+rVV10": -0.17, "PBEsol": -0.2, "rev-vdW-DF2": -0.2, "RPBE": -0.19, "r²SCAN+rVV10 in VASP": -0.17}, {"member": "Fe(100)", "note": "Its own record lists doubts.", "r²SCAN+rVV10": -0.32, "PBEsol": 0.0, "rev-vdW-DF2": -0.02, "RPBE": -0.11}, {"member": "Fe(110)", "note": "Its own record lists doubts.", "r²SCAN+rVV10": -0.03, "PBEsol": 0.08, "rev-vdW-DF2": 0.07, "RPBE": 0.03}, {"member": "Ir(100)", "r²SCAN+rVV10": 0.37, "PBEsol": 0.19, "rev-vdW-DF2": 0.18, "RPBE": 0.22}, {"member": "Ir(110)", "note": "Its own record lists doubts.", "r²SCAN+rVV10": 0.61, "PBEsol": 0.52, "rev-vdW-DF2": 0.47, "RPBE": 0.44}, {"member": "Ir(111)", "r²SCAN+rVV10": -0.21, "PBEsol": -0.23, "rev-vdW-DF2": -0.21, "RPBE": -0.23}, {"member": "Mo(100)", "note": "Its own record lists doubts.", "r²SCAN+rVV10": 0.76, "PBEsol": 0.59, "rev-vdW-DF2": 0.59, "RPBE": 0.6}, {"member": "Mo(110)", "note": "Its own record lists doubts.", "r²SCAN+rVV10": 0.69, "PBEsol": 0.35, "rev-vdW-DF2": 0.39, "RPBE": 0.52}, {"member": "Nb(110)", "r²SCAN+rVV10": 0.23, "PBEsol": 0.02, "rev-vdW-DF2": 0.08, "RPBE": 0.2}, {"member": "Ni(100)", "note": "Its own record lists doubts.", "r²SCAN+rVV10": -0.09, "PBEsol": -0.21, "rev-vdW-DF2": -0.2, "RPBE": -0.19}, {"member": "Ni(110)", "note": "Its own record lists doubts.", "r²SCAN+rVV10": -0.05, "PBEsol": -0.14, "rev-vdW-DF2": -0.14, "RPBE": -0.13}, {"member": "Ni(111)", "note": "Its own record lists doubts.", "r²SCAN+rVV10": -0.17, "PBEsol": -0.15, "rev-vdW-DF2": -0.15, "RPBE": -0.16}, {"member": "Os(0001)", "r²SCAN+rVV10": 0.56, "PBEsol": 0.41, "rev-vdW-DF2": 0.42, "RPBE": 0.45}, {"member": "Pd(100)", "note": "Its own record lists doubts.", "r²SCAN+rVV10": -0.53, "PBEsol": -0.63, "rev-vdW-DF2": -0.6, "RPBE": -0.61}, {"member": "Pd(110)", "note": "Its own record lists doubts.", "r²SCAN+rVV10": -0.09, "PBEsol": -0.12, "rev-vdW-DF2": -0.12, "RPBE": -0.17}, {"member": "Pd(111)", "note": "Its own record lists doubts.", "r²SCAN+rVV10": -0.57, "PBEsol": -0.55, "rev-vdW-DF2": -0.52, "RPBE": -0.57}, {"member": "Pt(100)", "note": "Its own record lists doubts.", "r²SCAN+rVV10": -0.57, "PBEsol": -0.61, "rev-vdW-DF2": -0.6, "RPBE": -0.61}, {"member": "Pt(110)", "note": "Its own record lists doubts.", "r²SCAN+rVV10": 0.13, "PBEsol": 0.11, "rev-vdW-DF2": 0.08, "RPBE": 0.01}, {"member": "Pt(111)", "note": "Its own record lists doubts.", "r²SCAN+rVV10": -0.79, "PBEsol": -0.72, "rev-vdW-DF2": -0.69, "RPBE": -0.73}, {"member": "Re(0001)", "r²SCAN+rVV10": 0.6, "PBEsol": 0.46, "rev-vdW-DF2": 0.48, "RPBE": 0.51}, {"member": "Rh(100)", "r²SCAN+rVV10": -0.02, "PBEsol": -0.07, "rev-vdW-DF2": -0.06, "RPBE": -0.09}, {"member": "Rh(110)", "note": "Its own record lists doubts.", "r²SCAN+rVV10": 0.19, "PBEsol": 0.18, "rev-vdW-DF2": 0.16, "RPBE": 0.1}, {"member": "Rh(111)", "note": "Its own record lists doubts.", "r²SCAN+rVV10": -0.3, "PBEsol": -0.25, "rev-vdW-DF2": -0.24, "RPBE": -0.28}, {"member": "Ru(0001)", "r²SCAN+rVV10": 0.4, "PBEsol": 0.29, "rev-vdW-DF2": 0.31, "RPBE": 0.3}, {"member": "Ta(110)", "r²SCAN+rVV10": 0.37, "PBEsol": 0.11, "rev-vdW-DF2": 0.17, "RPBE": 0.31}, {"member": "Ti(0001)", "note": "Its own record lists doubts.", "r²SCAN+rVV10": 0.01, "PBEsol": -0.29, "rev-vdW-DF2": -0.25, "RPBE": -0.1}, {"member": "V(100)", "note": "Its own record lists doubts.", "r²SCAN+rVV10": -0.07, "PBEsol": 0.32, "rev-vdW-DF2": 0.34, "RPBE": 0.22}, {"member": "V(110)", "note": "Its own record lists doubts.", "r²SCAN+rVV10": 0.32, "PBEsol": 0.2, "rev-vdW-DF2": 0.23, "RPBE": 0.32}, {"member": "Zn(0001)", "r²SCAN+rVV10": -0.66, "PBEsol": -0.76, "rev-vdW-DF2": -0.72, "RPBE": -0.64}], "agreement": {"margin": 0.04, "PBEsol against r²SCAN+rVV10": {"on_each_member's_sign": {"agree": 34, "disagree": 1, "too_close_to_tell": 5}, "on_each_pair's_order": {"agree": 667, "disagree": 41, "too_close_to_tell": 72}, "mean_difference": -0.0785, "mean_absolute_difference_as_percent_of_the_mean_size": 33.0, "mean_absolute_difference_in_changes_between_members_as_percent_of_their_mean_size": 27.6}, "rev-vdW-DF2 against r²SCAN+rVV10": {"on_each_member's_sign": {"agree": 34, "disagree": 1, "too_close_to_tell": 4}, "on_each_pair's_order": {"agree": 642, "disagree": 32, "too_close_to_tell": 67}, "mean_difference": -0.0618, "mean_absolute_difference_as_percent_of_the_mean_size": 29.3, "mean_absolute_difference_in_changes_between_members_as_percent_of_their_mean_size": 24.8}, "RPBE against r²SCAN+rVV10": {"on_each_member's_sign": {"agree": 34, "disagree": 1, "too_close_to_tell": 4}, "on_each_pair's_order": {"agree": 654, "disagree": 18, "too_close_to_tell": 69}, "mean_difference": -0.0418, "mean_absolute_difference_as_percent_of_the_mean_size": 22.4, "mean_absolute_difference_in_changes_between_members_as_percent_of_their_mean_size": 19.3}}}]}